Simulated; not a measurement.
{"series": "Thermal ALD from MoBr4 and N2H4", "what_changes": "the film or its face", "about": "These values are gathered from the members' own records, and the series may have further members that aren't given here. A pair of members is compared in the methods that have both. The methods disagree on it if two put it in opposite orders, each by more than any stated margin, and it's otherwise too close to tell if one is within that margin. Signs are counted likewise. A percentage is null where the mean size is within the margin. Agreement between methods doesn't show that they're right.", "quantities": [{"quantity": "the lowest temperature at which the precursor by itself goes on depositing its metal, or a carbide, nitride, oxide or phosphide of it, in K", "methods_and_checks": ["Our own mean-field simulations of thermal ALD on one face of the film, every 25 °C from 50 to 650 °C, with rate constants from plane-wave DFT: rev-vdW-DF2's structures and vibrations, and each functional's single points. Doses are 10 Pa of the precursor for 2 s and 100 Pa of each co-reactant for 10 s. optB88-vdW is close kin to rev-vdW-DF2, and RPBE has no dispersion, which can give a molecule a false barrier to landing. The model has only the film's own surface and buries free carbon only where a quantity says so, so it can miss the decomposition that ends a real window. It assumes that by-products never return, so that an uphill cycle can run, that a dose of Si or B limits itself, and that just one layer of a compound film can react in a cycle, and mixes freely. It also assumes that H and a co-reactant's own species don't crowd the precursor's, though in DFT's layers they do. Many windows rest on that, so a note gives rev-vdW-DF2's value with shared crowding where it differs. Each cycle has its own list of steps, whose choice can change a carbon-bearing precursor's growth hundreds of times, and decide whether there is any. A full layer can jam, since a step's products need their whole size in it, which can give a false lack of growth. Growth can be very sensitive to those sizes: making one residue 7% smaller cut one cycle's a hundredfold, and giving fragments that differ only in H their own sizes, in place of one, moved some onsets by over 200 K, in several functionals alike. Growth counts as the film's where it's near its composition, the precursor doesn't go on depositing with its residues, and no one foreign solid stays favoured, with over one atom a nm² of its foreign elements on the face, through all the doses (in unlimited growth, the precursor's) of the last cycle, or of most of the last ones where they swing. One usually is after some dose, so a real film may be impure. Growth doesn't count as self-limited where a longer dose of the precursor, or of a co-reactant with Al or Zn, was found to raise the deposit steeply, to several layers. All four functionals put every checked deposition from a halide, a carbonyl or RuO4 too far uphill, by about half of its enthalpy's mean size, so a lack of growth, or etching, may be false even where they agree. This model missed our pass mark against published processes (70% of each outcome right, and temperatures within 50 K, better than guessing their median and 75% in order). So did an earlier version, whose cases guided its changes. It ran at its own doses, on flat faces, and is fitted to no case, but wasn't built blind to any. Growth counted, self-limited or not, at any temperature that the paper tried, unless one foreign solid stayed favoured. The figures are rev-vdW-DF2's. Its new cases are too few for a pass. Of 6 processes that grew the metal, it grew it in 3, but all of those are just old cases with one more dose. In 6 that grew an oxide or a nitride, it grew no metal, but nothing else either. For 7 precursors, its temperatures of decomposition were a mean 219 K from the published ones (42% of the absolute temperature; +162 K with its sign), or 120 K (23%; +40 K) if their carbon can become graphite, against 85 K for guessing their median. Many of the published ones are only upper bounds, and one is disputed. On the old cases, which are no test of the changes, it grew the metal in 19 of the 24 that did (RPBE in 4, and rev-vdW-DF2 in 2 if every adsorbate crowds every other), and wrongly in 3 of the 11 that didn't. It was off by 78 K (16%; +58 K) in 18 lowest reported temperatures of growth, against 47 K for guessing, and by 267 K (50%; +255 K) in 8 of decomposition, or 126 K (24%; +37 K) with graphite, against 86 K. Temperatures outside 50 to 650 °C count as those ends, and without graphite 9 of the 15 precursors didn't decompose below 650 °C. Most of the processes that grew the metal burn the ligands of Ru, Rh or Ir, and none confirms the model's growth from a chloride, or of a silicide or an aluminide. The model also missed our pass mark on published processes for Co, Cu, Ni, Pt, W and four nitrides, with no silicide or aluminide among them. They were listed beforehand, but the model was then changed after runs on closely related cycles, and a few weren't calculated. In rev-vdW-DF2 it grew the metal in 13 of 15 that did (7 if every adsorbate crowds every other, and 4 in RPBE), though two of those were only a Cu precursor's own decomposition. The count stayed at 13 until more of nitrogen's steps were added, which made it 14, but that came after these results had been seen, so the gain is no test. It grew the metal in just 2 of 12 more that had been set aside as poorer tests. It grew a conducting nitride in 2 of 10 that did, and only from 450 °C. Of 28 that gave an oxide, another nitride or nothing, it wrongly grew the conductor in 11 (4 with that crowding), and nothing in 14. With O₂ or O₃ as the only co-reactant, all 12 processes of Co, Cu, Ni and W really gave oxides, but it gave the metal in 7. It was off by a mean 122 K (23% of the absolute temperature; +89 K with its sign) in 11 lowest reported temperatures of growth, most of all on the nitrides, against 79 K for guessing their median. In 11 temperatures of decomposition, many only bounds and none on Cu or Ni, it was off by 264 K (51%; +264 K), or 135 K (26%; +84 K) with graphite, against 66 K. Those figures count as 650 °C the 2 that didn't grow below that, and the 7 that didn't decompose (1 with graphite)."], "members": [{"member": "Mo(110)", "note": "None up to 923 K in RPBE.", "rev-vdW-DF2": 723.0, "r²SCAN+rVV10": 823.0, "optB88-vdW": 748.0}, {"member": "β-Mo₂N(001)", "note": "None up to 923 K in RPBE. On a nitride the model has only some of the states through which a real cycle may run, and the metal has to lose its halogens and organic ligands before it joins the film. That can decide the outcome, so a lack of growth may be false. Any metal from the precursor by itself grows at this compound face's rates, though it would soon cover the face, so such growth may be false.", "rev-vdW-DF2": 623.0, "r²SCAN+rVV10": 748.0, "optB88-vdW": 648.0}], "agreement": {"margin": 25.0, "all methods": {"on_each_member's_sign": {"agree": 2, "disagree": 0}, "on_each_pair's_order": {"agree": 1, "disagree": 0}}, "r²SCAN+rVV10 against rev-vdW-DF2": {"on_each_member's_sign": {"agree": 2, "disagree": 0}, "on_each_pair's_order": {"agree": 1, "disagree": 0}, "mean_difference": 112.0, "mean_absolute_difference_as_percent_of_the_mean_size": 16.7, "mean_absolute_difference_in_changes_between_members_as_percent_of_their_mean_size": 25.0}, "optB88-vdW against rev-vdW-DF2": {"on_each_member's_sign": {"agree": 2, "disagree": 0}, "on_each_pair's_order": {"agree": 1, "disagree": 0}, "mean_difference": 25.0, "mean_absolute_difference_as_percent_of_the_mean_size": 3.7, "mean_absolute_difference_in_changes_between_members_as_percent_of_their_mean_size": 0.0}}}, {"quantity": "the width of the film's window of self-limited growth up to 400 °C, in K (25 for each temperature in it)", "methods_and_checks": ["Our own mean-field simulations of thermal ALD on one face of the film, every 25 °C from 50 to 650 °C, with rate constants from plane-wave DFT: rev-vdW-DF2's structures and vibrations, and each functional's single points. Doses are 10 Pa of the precursor for 2 s and 100 Pa of each co-reactant for 10 s. optB88-vdW is close kin to rev-vdW-DF2, and RPBE has no dispersion, which can give a molecule a false barrier to landing. The model has only the film's own surface and buries free carbon only where a quantity says so, so it can miss the decomposition that ends a real window. It assumes that by-products never return, so that an uphill cycle can run, that a dose of Si or B limits itself, and that just one layer of a compound film can react in a cycle, and mixes freely. It also assumes that H and a co-reactant's own species don't crowd the precursor's, though in DFT's layers they do. Many windows rest on that, so a note gives rev-vdW-DF2's value with shared crowding where it differs. Each cycle has its own list of steps, whose choice can change a carbon-bearing precursor's growth hundreds of times, and decide whether there is any. A full layer can jam, since a step's products need their whole size in it, which can give a false lack of growth. Growth can be very sensitive to those sizes: making one residue 7% smaller cut one cycle's a hundredfold, and giving fragments that differ only in H their own sizes, in place of one, moved some onsets by over 200 K, in several functionals alike. Growth counts as the film's where it's near its composition, the precursor doesn't go on depositing with its residues, and no one foreign solid stays favoured, with over one atom a nm² of its foreign elements on the face, through all the doses (in unlimited growth, the precursor's) of the last cycle, or of most of the last ones where they swing. One usually is after some dose, so a real film may be impure. Growth doesn't count as self-limited where a longer dose of the precursor, or of a co-reactant with Al or Zn, was found to raise the deposit steeply, to several layers. All four functionals put every checked deposition from a halide, a carbonyl or RuO4 too far uphill, by about half of its enthalpy's mean size, so a lack of growth, or etching, may be false even where they agree. This model missed our pass mark against published processes (70% of each outcome right, and temperatures within 50 K, better than guessing their median and 75% in order). So did an earlier version, whose cases guided its changes. It ran at its own doses, on flat faces, and is fitted to no case, but wasn't built blind to any. Growth counted, self-limited or not, at any temperature that the paper tried, unless one foreign solid stayed favoured. The figures are rev-vdW-DF2's. Its new cases are too few for a pass. Of 6 processes that grew the metal, it grew it in 3, but all of those are just old cases with one more dose. In 6 that grew an oxide or a nitride, it grew no metal, but nothing else either. For 7 precursors, its temperatures of decomposition were a mean 219 K from the published ones (42% of the absolute temperature; +162 K with its sign), or 120 K (23%; +40 K) if their carbon can become graphite, against 85 K for guessing their median. Many of the published ones are only upper bounds, and one is disputed. On the old cases, which are no test of the changes, it grew the metal in 19 of the 24 that did (RPBE in 4, and rev-vdW-DF2 in 2 if every adsorbate crowds every other), and wrongly in 3 of the 11 that didn't. It was off by 78 K (16%; +58 K) in 18 lowest reported temperatures of growth, against 47 K for guessing, and by 267 K (50%; +255 K) in 8 of decomposition, or 126 K (24%; +37 K) with graphite, against 86 K. Temperatures outside 50 to 650 °C count as those ends, and without graphite 9 of the 15 precursors didn't decompose below 650 °C. Most of the processes that grew the metal burn the ligands of Ru, Rh or Ir, and none confirms the model's growth from a chloride, or of a silicide or an aluminide. The model also missed our pass mark on published processes for Co, Cu, Ni, Pt, W and four nitrides, with no silicide or aluminide among them. They were listed beforehand, but the model was then changed after runs on closely related cycles, and a few weren't calculated. In rev-vdW-DF2 it grew the metal in 13 of 15 that did (7 if every adsorbate crowds every other, and 4 in RPBE), though two of those were only a Cu precursor's own decomposition. The count stayed at 13 until more of nitrogen's steps were added, which made it 14, but that came after these results had been seen, so the gain is no test. It grew the metal in just 2 of 12 more that had been set aside as poorer tests. It grew a conducting nitride in 2 of 10 that did, and only from 450 °C. Of 28 that gave an oxide, another nitride or nothing, it wrongly grew the conductor in 11 (4 with that crowding), and nothing in 14. With O₂ or O₃ as the only co-reactant, all 12 processes of Co, Cu, Ni and W really gave oxides, but it gave the metal in 7. It was off by a mean 122 K (23% of the absolute temperature; +89 K with its sign) in 11 lowest reported temperatures of growth, most of all on the nitrides, against 79 K for guessing their median. In 11 temperatures of decomposition, many only bounds and none on Cu or Ni, it was off by 264 K (51%; +264 K), or 135 K (26%; +84 K) with graphite, against 66 K. Those figures count as 650 °C the 2 that didn't grow below that, and the 7 that didn't decompose (1 with graphite)."], "members": [{"member": "Mo(110)", "note": "Up to 400 °C the film is etched as MoBr3 in only some functionals (375 to 400 °C in RPBE), so that may be their error. At 375 °C that gas's vapour pressure is about 1e-4 Pa in rev-vdW-DF2, 1e-6 Pa in r²SCAN+rVV10, 1e-5 Pa in optB88-vdW and 1e7 Pa in RPBE. Near or below the simulated amounts of NH* and N*, DFT's layers rebuild the face or react, so their saturation is unsure, and a real face may go on reacting.", "rev-vdW-DF2": 0.0, "r²SCAN+rVV10": 0.0, "optB88-vdW": 0.0, "RPBE": 0.0}, {"member": "β-Mo₂N(001)", "note": "On a nitride the model has only some of the states through which a real cycle may run, and the metal has to lose its halogens and organic ligands before it joins the film. That can decide the outcome, so a lack of growth may be false. In rev-vdW-DF2 a deposit of another composition grows at 375 to 650 °C, which doesn't count as the film. At 375 °C the solids gain 1.0 N for each Mo. Any metal from the precursor by itself grows at this compound face's rates, though it would soon cover the face, so such growth may be false. MoBr3 leaves as fast as its vapour pressure in the model allows at 400 °C in r²SCAN+rVV10. That rate is an upper bound, and the pressure can be several powers of ten off, so any etching, onset or end of growth there is unsure. Growth counts as self-limited at 600 to 625 °C in r²SCAN+rVV10, though it's unlimited at a lower temperature. Only thresholds tell the two apart, so it may still rise in step with the dose. Near or below the simulated amounts of N*, DFT's layers rebuild the face or react, so their saturation is unsure, and a real face may go on reacting.", "rev-vdW-DF2": 0.0, "r²SCAN+rVV10": 0.0, "optB88-vdW": 0.0, "RPBE": 0.0}], "agreement": {"margin": 25.0, "all methods but RPBE": {"on_each_member's_sign": {"agree": 0, "disagree": 0, "too_close_to_tell": 2}, "on_each_pair's_order": {"agree": 0, "disagree": 0, "too_close_to_tell": 1}}, "all methods": {"on_each_member's_sign": {"agree": 0, "disagree": 0, "too_close_to_tell": 2}, "on_each_pair's_order": {"agree": 0, "disagree": 0, "too_close_to_tell": 1}}, "r²SCAN+rVV10 against rev-vdW-DF2": {"on_each_member's_sign": {"agree": 0, "disagree": 0, "too_close_to_tell": 2}, "on_each_pair's_order": {"agree": 0, "disagree": 0, "too_close_to_tell": 1}, "mean_difference": 0.0, "mean_absolute_difference_as_percent_of_the_mean_size": null, "mean_absolute_difference_in_changes_between_members_as_percent_of_their_mean_size": null}, "optB88-vdW against rev-vdW-DF2": {"on_each_member's_sign": {"agree": 0, "disagree": 0, "too_close_to_tell": 2}, "on_each_pair's_order": {"agree": 0, "disagree": 0, "too_close_to_tell": 1}, "mean_difference": 0.0, "mean_absolute_difference_as_percent_of_the_mean_size": null, "mean_absolute_difference_in_changes_between_members_as_percent_of_their_mean_size": null}, "RPBE against rev-vdW-DF2": {"on_each_member's_sign": {"agree": 0, "disagree": 0, "too_close_to_tell": 2}, "on_each_pair's_order": {"agree": 0, "disagree": 0, "too_close_to_tell": 1}, "mean_difference": 0.0, "mean_absolute_difference_as_percent_of_the_mean_size": null, "mean_absolute_difference_in_changes_between_members_as_percent_of_their_mean_size": null}}}]}